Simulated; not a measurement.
{"formula": "CsMnS2", "space_group": "C2/m", "property": "effective masses", "method": {"name": "r²SCAN+rVV10 without spin–orbit coupling or phonons, as the bare bands' conductivity masses, averaged over each edge's carriers at 300 K", "program": "The DFT code and BoltzTraP2 26.3.1", "known_error": "We have no test on magnets or on bands as narrow as its holes', whose masses depend strongly on the functional, and whose real carriers often hop as small polarons."}, "notes": ["A carrier's mass is the harmonic mean over directions.", "The distance to the next band is the least at one k-point, among the states within 0.1 eV of the edge.", "The moments are held in their order, which a real crystal may have lost at 300 K. Another order, even of nearly the same energy, can halve or double a heavy mass.", "Values are capped at 50 mₑ. A heavier mass is only rough, and the interpolation's noise can make it far too light.", "Coordinates of k are in the reciprocal axes of the conventional cell.", "The remaining notes are on the crystal's structure and ground state.", "Without a U, the gap in r²SCAN+rVV10 of a compound with moments on an open d shell can be several times too narrow.", "r²SCAN+rVV10 can choose the wrong magnetic order, or give one to a crystal that really has none."], "caution": "Some of these results are doubtful; see the notes after them.", "values": {"electron_mass_mₑ": 1.2, "electron_masses_by_direction_mₑ": {"along b": 0.67, "normal to the ab plane": 1.7, "along a": 2.9}, "electron_density_of_states_mass_mₑ": 1.3, "effective_density_of_conduction_states_at_300_K_per_cm3": 3.8e+19, "conduction_bottom_at": "zone-boundary point k = (1, 0, −0.5)", "distance_to_the_next_conduction_band_of_its_spin_eV": 1.9, "hole_mass_mₑ": 3.1, "hole_masses_by_direction_mₑ": {"along b": 1.1, "along c": 17, "normal to the bc plane": "over 50"}, "hole_density_of_states_mass_mₑ": 7.7, "effective_density_of_valence_states_at_300_K_per_cm3": 5.4e+20, "valence_top_at": "zone-boundary point k = (0.5, 0.5, 0)", "distance_to_the_next_valence_band_of_its_spin_eV": 0.29}, "structure": {"cell": {"a": 12.631, "b": 5.74, "c": 7.078, "beta": 114.06}, "sites": [["Cs", "4i", 0.1717, 0, 0.6639], ["Mn", "4g", 0, 0.2524, 0], ["S", "4i", 0.1467, 0, 0.1528], ["S", "4i", 0.4686, 0, 0.7366]], "relaxed_in": "r²SCAN+rVV10", "starting_structure": "a guess, made by putting other elements into another crystal's structure, and relaxing or resizing it with learned potentials"}, "ground_state": {"method": "r²SCAN+rVV10", "program": "dft", "energy_above_hull_meV_per_atom": 41, "magnetic_order": "antiferromagnetic"}, "notes_on_the_results": {"notes": ["Holes, whose edge lies at the zone-boundary point k = (0.5, 0.5, 0): 1.10 mₑ along b, 17.3 along c and 410 normal to the bc plane, with a harmonic mean of 3.10. Their density-of-states mass, with all bands and valleys, is 7.72 mₑ. At the edge's own wavevector, the next band of its spin lies 0.49 eV lower. Among the states within 0.1 eV of the edge, that vertical distance falls to about 0.29 eV.", "The gap of these bands, 0.40 eV, is well under HSE06's, 1.23, but HSE06 can overstate the gaps of such compounds, so either may be the nearer.", "The real crystal may be a metal, without these band edges.", "The remaining notes are on the crystal's structure and ground state.", "The crystal's relaxation began in space group Immm with 8 atoms in the primitive cell, and didn't keep that symmetry.", "Against the structure on which the magnetic orders were first compared, the lowest one's relaxation strains the crystal by up to 9.9% and shifts atoms by up to 0.38 Å."]}, "run_times": {"this_property": ["r²SCAN+rVV10 single point with band energies, 5 runs (8 atoms, 200 k-points, spin-polarised): from 14 s (bands at 72 k-points) to 39 s (bands at 320 k-points) on 16 vCPUs, summing to 2.1 min.", "BoltzTraP2, band interpolation and Boltzmann transport (8 atoms, 6 bands, 577 irreducible k-points): 9 s on 4 vCPUs (AMD EPYC).", "Together these used 34 vCPU-minutes."]}}